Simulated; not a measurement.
{"series": "Defects on a site of C in 3C-SiC, at the charge +3", "what_changes": "the guest", "about": "These values are gathered from the members' own records, and the series may have further members that aren't given here. A pair of members is compared in the methods that have both. The methods disagree on it if two put it in opposite orders, each by more than any stated margin, and it's otherwise too close to tell if one is within that margin. Signs are counted likewise. A percentage is null where the mean size is within the margin. Agreement between methods doesn't show that they're right.", "quantities": [{"quantity": "the relaxation volume with the Fermi level tied to the conduction band's edge, in Å³", "methods_and_checks": ["Plane-wave PAW DFT, from supercells' stresses, with each method on its own lattice. Against measurements, and as a share of their mean size, HSE06 missed the volumes of 12 dopants in Si, Ge, GaAs and diamond by 20% on average, the pressure shifts of 16 levels in Si, Ge, GaAs and InP by 19%, and the traceless dipoles of 6 defects in Si and diamond by 26%, with every clear sign right. Most of those levels' shifts are largely the band's own. No other host was checked, and so no oxide or nitride."], "members": [{"member": "Cl on a site of C", "HSE06": 9.2, "DD-r²SCAN": 9.5, "r²SCAN": 9.6}, {"member": "F on a site of C", "HSE06": 3.3, "DD-r²SCAN": 3.5, "r²SCAN": 3.6}], "agreement": {"margin": 0.7, "all methods": {"on_each_member's_sign": {"agree": 2, "disagree": 0}, "on_each_pair's_order": {"agree": 1, "disagree": 0}}, "DD-r²SCAN against HSE06": {"on_each_member's_sign": {"agree": 2, "disagree": 0}, "on_each_pair's_order": {"agree": 1, "disagree": 0}, "mean_difference": 0.25, "mean_absolute_difference_as_percent_of_the_mean_size": 4.0, "mean_absolute_difference_in_changes_between_members_as_percent_of_their_mean_size": 1.7}, "r²SCAN against HSE06": {"on_each_member's_sign": {"agree": 2, "disagree": 0}, "on_each_pair's_order": {"agree": 1, "disagree": 0}, "mean_difference": 0.35, "mean_absolute_difference_as_percent_of_the_mean_size": 5.6, "mean_absolute_difference_in_changes_between_members_as_percent_of_their_mean_size": 1.7}}}]}